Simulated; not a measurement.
{"property": "nucleation of a metal on a surface: a small cluster, flat against heaped", "metal": "Cu", "atoms": 3, "substrate": "bare rutile TiO₂(110)", "series": ["Cu clusters on bare rutile TiO₂(110), by the number of atoms", "Clusters of 3 atoms on bare rutile TiO₂(110), by the metal", "Clusters of 3 Cu atoms, by the substrate"], "slab": "The slab was cut from the bulk crystal, with 3 trilayers, of which the lowest is held. Its back has split water, which stands in for the crystal below. Its cell has 126 atoms. Binding on this face swings with the number of layers. The slab's highest filled level lies in its lower half, about 0.3 eV inside the upper half's gap.", "method": "Plane-wave PAW DFT, with a dipole correction, a 2×2 k-mesh and 0.03 eV of Gaussian smearing, from which the energies are extrapolated to none. r²SCAN+rVV10 (cutoff 570 eV) chose the structures. PBEsol (510 eV) and rev-vdW-DF2 (510 eV) relaxed those again wherever they give a value, with no wider search. All are on r²SCAN+rVV10's lattice. In the DFT code each final energy had a search for lower electronic states with collinear spins, which doesn't try every magnetic order. There is no spin–orbit, zero-point or thermal term, and no vibrations were calculated. The free atom is in each method's lowest state, which needn't be the real atom's.", "search": "The learned potentials PET-MAD-S v1.6.0 and PET-OMat-S v1.0.0 (with D3) and a third one relaxed 370 random, grown and altered starts, and any that split or came within 4.3 Å of its periodic image was dropped. r²SCAN+rVV10 at 450 eV on a 1×1 k-mesh shifted off Γ began to relax 16 of their low structures, and went on with 8, of which 2 had the full settings. A potential also chose some of the relaxations' steps, but every structure here ends on DFT's own forces (at most 0.06 eV/Å, or 0.08 in the other relaxed methods).", "definitions": "A cluster is heaped if an atom sits on top of others, or stands over 1.2 Å above one and clearly further from the slab, so an upright one counts. Any other is called flat, and can be tilted, puckered or even three-dimensional. Either may be a saddle. One under which a bond of the slab has parted counts apart, as reacted. Reactions, alloying and defects weren't searched for. But for their difference, the energies are of the lower of flat and heaped, and a positive binding is a gain.", "known_errors": "This method missed our own marks against measurements. In r²SCAN+rVV10, dimers' binding on metals had a median error of 47% (0.09 eV; always guessing the measured median gives 34%), too strong in 6 of 14, with the right sign in 10 of 11 changes over 0.1 eV. Lone atoms' binding, nearly all on metals, had a median error of 26% (0.53 eV; always guessing the measured median gives 15%), too strong in 21 of 26, with the right sign in 48 of 62 changes over 0.1 eV. Whether the flat cluster of six is the lower gave the observed wetting in 50 of 59 pairs, and wrongly said 'wets' in 9 and 'does not wet' in 0, while guessing that metals alone are wetted gets 50. No nitride, silica or passivated face was among these. A search of twice the effort from another seed, on 25 random pairs of this sort, ended over 0.1 eV lower for 8 of 129 structures and as much higher for 1 (by at most 1.2 eV, or 11% of that one's binding against free atoms). It found 6 forms that the first hadn't, and missed 3. With a denser mesh (and a metal one layer thicker) or a wider sheet, the binding per atom of 12 clusters of four against free atoms moved by at most 0.09 eV (2%). Heaped less flat moved by at most 0.11 eV (10% of its mean size), but for one case whose new search missed the lowest heap, by 2.0 eV.", "doubts": ["Some of these results are doubtful; see the notes after them."], "energies_eV": {"heaped less flat, for the whole cluster (positive if flat is lower)": {"r²SCAN+rVV10": -0.03, "PBEsol": -0.08, "rev-vdW-DF2": -0.1}, "binding per atom, against lone adatoms": {"r²SCAN+rVV10": 0.53, "PBEsol": 0.43, "rev-vdW-DF2": 0.47}, "binding of the last atom, against a lone adatom": {"r²SCAN+rVV10": 0.66, "PBEsol": 0.68, "rev-vdW-DF2": 0.65}, "energy per atom over the bulk metal": {"r²SCAN+rVV10": 1.51, "PBEsol": 1.5, "rev-vdW-DF2": 1.3}, "binding per atom, against free atoms": {"r²SCAN+rVV10": 2.63, "PBEsol": 2.57, "rev-vdW-DF2": 2.29}}, "agreement_on_the_sign": {"heaped less flat, for the whole cluster (positive if flat is lower)": "too close to tell, as a value is within 0.05 eV of zero", "binding per atom, against lone adatoms": "all 3 methods agree"}, "structures_in_r²SCAN+rVV10": {"surface_cell_ang": [[10.97, 0.0], [3.31, 10.46]], "flat": {"shape": "planar", "raised_atoms": 0, "distances_between_neighbours_ang": [2.29, 2.36, 2.36], "each_atom's_nearest_in_the_slab_ang": ["O 1.91", "O 1.91", "O 2.05"], "heights_over_the_clean_slab's_highest_atom_but_H_ang": [1.06, 1.06, 0.93], "largest_move_of_a_slab_atom_but_H_ang": 0.33, "bader_charge_e": 0.87, "atoms'_Hirshfeld_moments_muB": [0.0, 0.0, 0.0], "moment_of_the_cell_muB": 0.5, "work_function_eV": 4.53, "binding_within_the_cluster_lifted_off_and_frozen_eV": 3.94, "binding_of_that_frozen_cluster_to_the_slab_eV": 3.91, "distance_to_its_periodic_image_ang": 8.9, "atoms_from_its_middle_ang": ["Cu -0.52 -1.23 0.04", "Cu 1.33 0.12 0.04", "Cu -0.81 1.11 -0.09"], "nearest_slab_atoms_ang": ["O 2.52 -0.93 -1.01", "O 0.16 -2.67 -1.01", "O -1.21 1.69 -2.01", "O 0.25 -0.30 -2.46", "Ti -1.68 -0.19 -2.46", "Ti 0.72 1.57 -2.47", "O -2.18 -2.02 -2.17", "O 2.62 1.49 -2.17", "Ti 1.45 -1.94 -2.25", "O -3.59 2.45 -1.00", "O -1.22 4.19 -1.00", "Ti -1.00 -3.68 -2.12", "Ti 3.85 -0.13 -2.12"]}, "heaped": {"shape": "planar", "raised_atoms": 1, "distances_between_neighbours_ang": [2.27, 2.27, 2.55], "each_atom's_nearest_in_the_slab_ang": ["O 2.01, O 2.12", "O 2.01, O 2.13", "Ti 3.89"], "heights_over_the_clean_slab's_highest_atom_but_H_ang": [0.77, 0.77, 2.43], "largest_move_of_a_slab_atom_but_H_ang": 0.16, "bader_charge_e": 0.87, "atoms'_Hirshfeld_moments_muB": [0.0, 0.0, 0.0], "moment_of_the_cell_muB": 0.5, "work_function_eV": 4.2, "binding_within_the_cluster_lifted_off_and_frozen_eV": 3.95, "binding_of_that_frozen_cluster_to_the_slab_eV": 3.94, "distance_to_its_periodic_image_ang": 9.7, "atoms_from_its_middle_ang": ["Cu -0.52 1.20 -0.55", "Cu 0.99 -0.86 -0.55", "Cu -0.47 -0.35 1.10"], "nearest_slab_atoms_ang": ["O 1.67 -2.60 -1.29", "O -1.97 2.38 -1.29", "O 0.31 1.75 -2.43", "O 1.76 -0.23 -2.44", "Ti -0.23 -0.17 -2.78", "O -2.11 -0.03 -2.51", "O -0.66 -2.01 -2.52", "Ti 3.01 -1.87 -2.46", "Ti -0.88 3.44 -2.46", "O 4.12 -0.99 -1.33", "O 0.30 4.23 -1.33", "Ti 0.57 -3.62 -2.40", "Ti -3.28 1.63 -2.40"]}}, "lone_adatom": {"binding_against_the_free_atom_eV": {"r²SCAN+rVV10": 2.1, "PBEsol": 2.15, "rev-vdW-DF2": 1.83}, "in_r²SCAN+rVV10": {"each_atom's_nearest_in_the_slab_ang": ["O 1.83, O 1.84"], "heights_over_the_clean_slab's_highest_atom_but_H_ang": [1.09], "largest_move_of_a_slab_atom_but_H_ang": 0.32, "bader_charge_e": 0.78, "atoms'_Hirshfeld_moments_muB": [0.0], "moment_of_the_cell_muB": 0.5, "work_function_eV": 4.33}}, "free_atom's_unpaired_electrons": {"r²SCAN+rVV10": 1.0, "PBEsol": 1.0, "rev-vdW-DF2": 1.0, "HSE06+D3(BJ)": 1.0}, "bulk_metal_cohesive_energy_eV": {"r²SCAN+rVV10": 4.14, "PBEsol": 4.08, "rev-vdW-DF2": 3.6}, "clean_slab_in_r²SCAN+rVV10": {"band_edges_from_the_vacuum_on_a_2x2_mesh_through_Gamma_eV": [-7.53, -5.3]}, "other_runs": "Those of the lone adatom, the clean slab and the other references are in this pair's record of two atoms, and each smaller cluster's in its own.", "notes_on_the_results": {"doubts": ["The program questioned the state or energy of the lone adatom in HSE06+D3(BJ) (excitonic_instability) and the heaped cluster of 2 in HSE06+D3(BJ) (excitonic_instability, small_band_overlap)."]}, "run_times": ["relaxations with a learned potential, and not DFT, 4 runs (129 atoms): 2 to 28 s each on one shared H100.", "search for a cluster's structures on the learned potential PET-MAD-S v1.6.0 (129 atoms): 614 s on 8 vCPUs (Intel Xeon).", "search for a cluster's structures on the learned potential PET-OMat-S v1.0.0 (129 atoms): 728 s on 8 vCPUs (AMD EPYC).", "r²SCAN+rVV10 points of a first look at a cluster, in the DFT code, 7 runs (129 atoms): 124 to 302 s each on 8 vCPUs (AMD EPYC, Intel Xeon).", "r²SCAN+rVV10 points of a first look at a cluster (first steps chosen on PET-MAD-S v1.6.0, corrected to them), in the DFT code, 3 runs (129 atoms): 328 to 482 s each on 8 vCPUs (Intel Xeon).", "r²SCAN+rVV10 points of a first look at a cluster (first steps chosen on PET-OMat-S v1.0.0, corrected to them), in the DFT code, 6 runs (129 atoms): 135 to 469 s each on 8 vCPUs (AMD EPYC, Intel Xeon).", "r²SCAN+rVV10 points that relax a cluster (first steps chosen on PET-OMat-S v1.0.0, corrected to them), in the DFT code, 4 runs (129 atoms): 273 to 600 s each on 8 vCPUs (AMD EPYC, Intel Xeon).", "r²SCAN+rVV10 points that relax a cluster, in the DFT code, 3 runs (129 atoms): 376 to 1,615 s each on 8 vCPUs (AMD EPYC, Intel Xeon).", "r²SCAN+rVV10 points that relax a cluster (first steps chosen on PET-MAD-S v1.6.0, corrected to them), in the DFT code (129 atoms): 263 s on 8 vCPUs (AMD EPYC).", "r²SCAN+rVV10 points that relax a cluster, with the search for lower states (first steps chosen on PET-OMat-S v1.0.0, corrected to them), in the DFT code (129 atoms): 631 s on 16 vCPUs (AMD EPYC).", "r²SCAN+rVV10 points that relax a cluster, with the search for lower states (first steps chosen on PET-MAD-S v1.6.0, corrected to them), in the DFT code (129 atoms): 781 s on 16 vCPUs (AMD EPYC).", "PBEsol points that relax a cluster, with the search for lower states (first steps chosen on PET-OMat-S v1.0.0, corrected to them), in the DFT code (129 atoms): 397 s on 16 vCPUs (AMD EPYC).", "rev-vdW-DF2 points that relax a cluster, with the search for lower states (first steps chosen on PET-OMat-S v1.0.0, corrected to them), in the DFT code (129 atoms): 1,016 s on 16 vCPUs (Intel Xeon).", "r²SCAN+rVV10 single points of a cluster lifted off its slab, with the search for lower states, in the DFT code, 2 runs (3 atoms): 51 to 91 s each on 8 vCPUs (AMD EPYC, Intel Xeon).", "PBEsol points that relax a cluster, with the search for lower states (first steps chosen on PET-MAD-S v1.6.0, corrected to them), in the DFT code (129 atoms): 293 s on 16 vCPUs (AMD EPYC).", "rev-vdW-DF2 points that relax a cluster, with the search for lower states (first steps chosen on PET-MAD-S v1.6.0, corrected to them), in the DFT code (129 atoms): 545 s on 16 vCPUs (AMD EPYC)."]}